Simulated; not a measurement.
{"material": "amorphous Si₉₃Ti₇ oxynitride with 40% N", "family": "silicate, aluminate and oxynitride glasses", "design": {"Al": 0, "Mg": 0, "Sr": 0, "La": 0, "Y": 0, "Sc": 0, "Ta": 0, "Ti": 7, "nitrogen": 40}, "nominal_atomic_percent": {"Si": 34.88, "Ti": 2.62, "O": 37.5, "N": 25.0}, "method": "One small cell of this glass, which a learned potential quenched from the melt. r²SCAN in the DFT code relaxed the atoms without spin, in a cell whose volume the potential had set, and HSE06 was run on the result. A gap lies between a cell's highest filled and lowest empty levels at Γ, so tail and defect states count. The formation energy is from the elements' crystals and O₂ and N₂ molecules, with no correction. The quench is many orders of magnitude faster than any real melt's, and the glass has no hydrogen or pores, so a deposited film may be denser or lighter. This composition may crystallise, unmix or lose nitrogen when it is really melted.", "check_against_measurements": "None of these values has been checked against measurements.", "atoms_in_the_cell": {"N": 20, "O": 30, "Si": 28, "Ti": 2}, "shows_crystalline_order": false, "formation_energy_ev_per_atom": -2.073, "r2scan_gap_ev": 1.421, "hse06_gap_ev": 2.496, "relaxation": {"converged": true, "steps": 7, "energy_change_ev": -0.171, "largest_force_left_ev_per_angstrom": 0.027}, "structure_from_the_learned_potential": {"cubic_cell_side_angstrom": 10.051, "positions_angstrom": {"N": [[4.063, 4.757, 2.296], [2.516, 0.721, 8.621], [6.728, 6.811, 8.352], [0.35, 1.361, 2.638], [9.349, 3.709, 1.211], [5.458, 9.503, 2.255], [2.976, 4.918, 4.939], [2.899, 0.298, 1.42], [2.782, 3.508, 7.533], [8.147, 8.558, 3.563], [9.349, 7.2, 9.826], [5.258, 6.397, 5.924], [9.16, 0.075, 5.29], [7.768, 4.545, 9.52], [0.764, 8.585, 7.851], [2.426, 6.263, 7.236], [0.21, 7.474, 5.314], [0.802, 9.038, 3.114], [6.039, 0.212, 4.695], [4.255, 1.305, 6.449]], "O": [[7.685, 7.873, 6.224], [5.411, 8.943, 7.05], [7.364, 1.922, 0.107], [1.546, 3.869, 2.744], [5.213, 4.967, 9.75], [0.396, 9.69, 0.466], [2.653, 7.691, 5.271], [6.787, 7.645, 0.827], [6.103, 4.336, 7.27], [8.494, 2.667, 6.164], [3.345, 0.275, 3.982], [6.601, 3.729, 1.916], [7.87, 5.066, 5.509], [7.552, 9.315, 9.155], [7.061, 0.894, 7.192], [0.516, 4.263, 5.951], [9.238, 3.545, 3.823], [9.85, 1.038, 7.667], [2.762, 5.254, 9.907], [7.904, 0.818, 2.79], [4.754, 9.318, 9.809], [4.306, 7.105, 1.113], [4.694, 2.119, 2.697], [0.622, 4.796, 8.668], [1.9, 6.485, 3.068], [5.698, 4.024, 4.427], [2.265, 8.256, 9.869], [4.936, 1.859, 8.904], [1.856, 0.099, 6.105], [2.201, 2.396, 5.076]], "Si": [[4.163, 0.573, 2.611], [1.326, 7.504, 6.644], [9.302, 0.121, 3.457], [3.619, 1.948, 7.936], [5.287, 3.631, 2.866], [0.123, 3.061, 2.58], [4.112, 5.527, 0.742], [8.751, 8.406, 5.143], [1.341, 7.712, 4.001], [7.696, 7.725, 9.516], [7.71, 3.389, 0.773], [6.426, 5.141, 8.68], [5.685, 0.331, 6.242], [2.972, 1.003, 5.347], [2.093, 3.769, 5.901], [2.608, 4.985, 3.236], [6.231, 7.539, 6.869], [8.659, 1.119, 6.524], [9.067, 3.936, 5.361], [3.509, 6.284, 5.835], [6.236, 4.888, 5.713], [5.341, 8.339, 1.03], [2.221, 4.943, 8.397], [3.091, 9.701, 9.884], [1.206, 0.187, 7.592], [6.836, 9.718, 3.373], [1.219, 0.099, 1.873], [0.609, 8.336, 9.588]], "Ti": [[6.456, 0.765, 9.165], [9.477, 5.164, 9.946]]}}, "structure_relaxed_by_dft": {"cubic_cell_side_angstrom": 10.051, "positions_angstrom": {"N": [[4.075, 4.742, 2.298], [2.521, 0.681, 8.605], [6.749, 6.824, 8.346], [0.358, 1.368, 2.654], [9.351, 3.71, 1.222], [5.458, 9.474, 2.284], [2.984, 4.916, 4.944], [2.901, 0.3, 1.41], [2.766, 3.496, 7.543], [8.181, 8.603, 3.528], [9.356, 7.196, 9.842], [5.27, 6.4, 5.922], [9.136, 0.096, 5.277], [7.758, 4.547, 9.529], [0.758, 8.577, 7.852], [2.429, 6.246, 7.254], [0.201, 7.487, 5.296], [0.82, 9.046, 3.113], [6.092, 0.224, 4.706], [4.23, 1.303, 6.435]], "O": [[7.662, 7.911, 6.194], [5.402, 8.959, 7.064], [7.378, 1.927, 0.079], [1.542, 3.895, 2.748], [5.22, 4.982, 9.729], [0.4, 9.697, 0.466], [2.623, 7.662, 5.313], [6.786, 7.615, 0.838], [6.101, 4.336, 7.263], [8.492, 2.678, 6.169], [3.34, 0.264, 3.979], [6.606, 3.72, 1.92], [7.869, 5.065, 5.492], [7.556, 9.32, 9.197], [7.055, 0.906, 7.209], [0.514, 4.276, 5.933], [9.23, 3.529, 3.824], [9.846, 1.052, 7.678], [2.761, 5.227, 9.93], [7.899, 0.843, 2.784], [4.754, 9.29, 9.816], [4.305, 7.086, 1.114], [4.691, 2.108, 2.715], [0.617, 4.835, 8.666], [1.934, 6.491, 3.065], [5.694, 3.996, 4.441], [2.259, 8.228, 9.871], [4.929, 1.84, 8.903], [1.814, 0.117, 6.087], [2.174, 2.403, 5.069]], "Si": [[4.168, 0.557, 2.609], [1.326, 7.504, 6.627], [9.288, 0.14, 3.457], [3.616, 1.919, 7.934], [5.293, 3.61, 2.872], [0.128, 3.064, 2.589], [4.127, 5.514, 0.742], [8.737, 8.428, 5.115], [1.325, 7.715, 3.976], [7.707, 7.731, 9.545], [7.722, 3.384, 0.784], [6.431, 5.16, 8.658], [5.667, 0.337, 6.219], [2.948, 1.003, 5.332], [2.084, 3.774, 5.904], [2.621, 4.989, 3.242], [6.239, 7.569, 6.871], [8.665, 1.126, 6.517], [9.066, 3.936, 5.356], [3.521, 6.274, 5.855], [6.24, 4.883, 5.703], [5.345, 8.322, 1.046], [2.221, 4.931, 8.416], [3.099, 9.67, 9.881], [1.181, 0.176, 7.582], [6.852, 9.732, 3.367], [1.227, 0.112, 1.878], [0.61, 8.337, 9.602]], "Ti": [[6.486, 0.78, 9.125], [9.466, 5.162, 9.95]]}}, "run_times": ["a learned potential's quench at 7 K/ps in LAMMPS, 4 melts to a run, 4 runs (400 atoms): 7,443 to 7,630 s each on 4 vCPUs (AMD EPYC).", "a learned potential's quench of 6 small cells in LAMMPS (80 atoms): 366 s on 4 vCPUs (AMD EPYC).", "r²SCAN relaxation, 6 runs (80 atoms): 34 to 71 s each on 16 vCPUs (Intel Xeon).", "r²SCAN single point, 6 runs (80 atoms): 6 to 10 s each on 16 vCPUs (Intel Xeon).", "HSE06 single point, 6 runs (80 atoms): 18 to 31 s each on 16 vCPUs (Intel Xeon)."]}